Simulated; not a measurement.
{"property": "nucleation of a metal on a surface: a small cluster, flat against heaped", "metal": "Mo", "atoms": 3, "substrate": "Ta(110)", "series": ["Mo clusters on Ta(110), by the number of atoms", "Clusters of 3 atoms on Ta(110), by the metal", "Clusters of 3 Mo atoms, by the substrate"], "slab": "The slab was cut from the bulk crystal, and its lowest 48 atoms are held. Its cell has 96 atoms.", "method": "Plane-wave PAW DFT, with a dipole correction, a 3×3 k-mesh and 0.15 eV of Gaussian smearing, from which the energies are extrapolated to none. r²SCAN+rVV10 (cutoff 450 eV) chose the structures. RPBE (420 eV) and PBEsol (420 eV) relaxed those again wherever they give a value, with no wider search. Each of these has its own lattice constant. In the DFT code each final energy had a search for lower electronic states with collinear spins, which doesn't try every magnetic order. There is no spin–orbit, zero-point or thermal term, and no vibrations were calculated. The free atom is in each method's lowest state, which needn't be the real atom's.", "search": "The learned potentials PET-MAD-S v1.6.0 and PET-OMat-S v1.0.0 (with D3) relaxed 200 random, grown and altered starts, and any that split or came within 4.3 Å of its periodic image was dropped. r²SCAN+rVV10 at 450 eV on a 2×2 k-mesh shifted off Γ began to relax 3 of their low structures, and went on with 1, of which 1 had the full settings. A potential also chose some of the relaxations' steps, but every structure here ends on DFT's own forces (at most 0.06 eV/Å, or 0.08 in the other relaxed methods).", "definitions": "A cluster is heaped if an atom sits on top of others, or stands over 1.2 Å above one and clearly further from the slab, so an upright one counts. Any other is called flat, and can be tilted, puckered or even three-dimensional. Either may be a saddle. One under which a bond of the slab has parted counts apart, as reacted. Reactions, alloying and defects weren't searched for. But for their difference, the energies are of the lower of flat and heaped, and a positive binding is a gain.", "known_errors": "This method missed our own marks against measurements. In r²SCAN+rVV10, dimers' binding on metals had a median error of 47% (0.09 eV; always guessing the measured median gives 34%), too strong in 6 of 14, with the right sign in 10 of 11 changes over 0.1 eV. Lone atoms' binding, nearly all on metals, had a median error of 26% (0.53 eV; always guessing the measured median gives 15%), too strong in 21 of 26, with the right sign in 48 of 62 changes over 0.1 eV. Whether the flat cluster of six is the lower gave the observed wetting in 50 of 59 pairs, and wrongly said 'wets' in 9 and 'does not wet' in 0, while guessing that metals alone are wetted gets 50. No nitride, silica or passivated face was among these. A search of twice the effort from another seed, on 25 random pairs of this sort, ended over 0.1 eV lower for 8 of 129 structures and as much higher for 1 (by at most 1.2 eV, or 11% of that one's binding against free atoms). It found 6 forms that the first hadn't, and missed 3. With a denser mesh (and a metal one layer thicker) or a wider sheet, the binding per atom of 12 clusters of four against free atoms moved by at most 0.09 eV (2%). Heaped less flat moved by at most 0.11 eV (10% of its mean size), but for one case whose new search missed the lowest heap, by 2.0 eV.", "energies_eV": {"binding per atom, against lone adatoms": {"r²SCAN+rVV10": 0.37, "RPBE": 0.32, "PBEsol": 0.43}, "binding of the last atom, against a lone adatom": {"r²SCAN+rVV10": 0.64, "RPBE": 0.51, "PBEsol": 0.72}, "energy per atom over the bulk metal": {"r²SCAN+rVV10": 0.77, "RPBE": 0.63, "PBEsol": 0.86}, "binding per atom, against free atoms": {"r²SCAN+rVV10": 5.22, "RPBE": 5.02, "PBEsol": 6.26}}, "agreement_on_the_sign": {"binding per atom, against lone adatoms": "all 3 methods agree"}, "forms_not_found": {"heaped": "The potentials' search gave no heaped structure, so DFT tried none."}, "structures_in_r²SCAN+rVV10": {"surface_cell_ang": [[11.41, -8.07], [7.61, 10.76]], "flat": {"shape": "planar", "raised_atoms": 0, "distances_between_neighbours_ang": [2.5, 2.54, 2.78], "each_atom's_nearest_in_the_slab_ang": ["Ta 2.57, Ta 2.58", "Ta 2.47, Ta 2.68", "Ta 2.46, Ta 2.67"], "heights_over_the_clean_slab's_highest_atom_but_H_ang": [2.05, 1.9, 1.88], "largest_move_of_a_slab_atom_but_H_ang": 0.16, "bader_charge_e": -1.05, "atoms'_Hirshfeld_moments_muB": [0.0, 0.0, 0.0], "moment_of_the_cell_muB": 0.0, "work_function_eV": 4.48, "binding_within_the_cluster_lifted_off_and_frozen_eV": 3.36, "binding_of_that_frozen_cluster_to_the_slab_eV": 12.29, "distance_to_its_periodic_image_ang": 10.4, "atoms_from_its_middle_ang": ["Mo 1.14 -0.81 0.11", "Mo -1.35 -0.74 -0.04", "Mo 0.21 1.55 -0.06"], "nearest_slab_atoms_ang": ["Ta -0.56 0.39 -2.09", "Ta 0.43 -2.30 -1.87", "Ta 2.30 0.36 -1.87", "Ta 1.41 3.06 -1.92", "Ta -2.41 -2.34 -1.91", "Ta -1.52 3.12 -1.86", "Ta -3.45 0.40 -1.86", "Ta 3.32 -2.35 -1.90"]}}, "lone_adatom": {"binding_against_the_free_atom_eV": {"r²SCAN+rVV10": 4.85, "RPBE": 4.7, "PBEsol": 5.83}, "in_r²SCAN+rVV10": {"each_atom's_nearest_in_the_slab_ang": ["Ta 2.46, Ta 2.46, Ta 2.80, Ta 2.80"], "heights_over_the_clean_slab's_highest_atom_but_H_ang": [1.67], "largest_move_of_a_slab_atom_but_H_ang": 0.11, "bader_charge_e": -0.53, "atoms'_Hirshfeld_moments_muB": [0.0], "moment_of_the_cell_muB": 0.0, "work_function_eV": 4.74}}, "free_atom's_unpaired_electrons": {"r²SCAN+rVV10": 6.0, "RPBE": 6.0, "PBEsol": 6.0}, "bulk_metal_cohesive_energy_eV": {"r²SCAN+rVV10": 5.99, "RPBE": 5.65, "PBEsol": 7.12}, "clean_slab_in_r²SCAN+rVV10": {"work_function_eV": 4.99}, "other_runs": "Those of the lone adatom, the clean slab and the other references are in this pair's record of two atoms, and each smaller cluster's in its own.", "run_times": ["search for a cluster's structures on the learned potential PET-MAD-S v1.6.0 (99 atoms): 364 s on 8 vCPUs (Intel Xeon).", "search for a cluster's structures on the learned potential PET-OMat-S v1.0.0 (99 atoms): 216 s on 8 vCPUs (AMD EPYC).", "r²SCAN+rVV10 points of a first look at a cluster (first steps chosen on PET-MAD-S v1.6.0, corrected to them), in the DFT code, 2 runs (99 atoms): 324 to 333 s each on 32 vCPUs (AMD EPYC).", "r²SCAN+rVV10 points of a first look at a cluster (first steps chosen on PET-OMat-S v1.0.0, corrected to them), in the DFT code (99 atoms): 331 s on 32 vCPUs (AMD EPYC).", "r²SCAN+rVV10 points that relax a cluster, with the search for lower states (first steps chosen on PET-MAD-S v1.6.0, corrected to them), in the DFT code (99 atoms): 1,271 s on 32 vCPUs (AMD EPYC).", "RPBE points that relax a cluster, with the search for lower states (first steps chosen on PET-MAD-S v1.6.0, corrected to them), in the DFT code (99 atoms): 1,404 s on 32 vCPUs (Intel Xeon).", "PBEsol points that relax a cluster, with the search for lower states (first steps chosen on PET-MAD-S v1.6.0, corrected to them), in the DFT code (99 atoms): 476 s on 32 vCPUs (AMD EPYC).", "r²SCAN+rVV10 single points of a cluster lifted off its slab, with the search for lower states, in the DFT code (3 atoms): 81 s on 8 vCPUs (AMD EPYC)."]}